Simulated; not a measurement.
{"formula": "Pd12Zn3As", "space_group": "P4/mmm", "property": "Bader charges", "method": {"name": "r²SCAN, with Bader's analysis of the density", "program": "our DFT code", "known_error": "In our tests on over 100 crystals, our DFT code's and VASP's mean charges of an element differed by 0.01 e in the median, and by about 0.3 e at most, in perchlorates, where our DFT code's match a calculation with all the electrons."}, "notes": ["Sites are numbered by element in the order of the structure's list, and are given only where an element's atoms differ by 0.05 e or more.", "A Bader charge is not an oxidation state: in a salt it's usually smaller, and in an alloy it also counts how the atoms share the space.", "Our own script averages the atoms' charges, and gives any maximum of the density on a bond between two like atoms of a non-metal or metalloid to those atoms.", "Electrons between the atoms, as in an electride, count as an atom's unless the density has a maximum there."], "values": {"mean_charges_e": {"Pd": -0.16, "Zn": 0.58, "As": 0.2}, "charges_of_unlike_sites_e": {"Pd1": -0.19, "Pd2": -0.08, "Pd3": -0.19, "Pd4": -0.2, "Pd5": -0.12}, "mean_basin_volumes_Å3": {"Pd": 15.5, "Zn": 11.2, "As": 15.1}}, "structure": {"cell": {"a": 3.869, "c": 15.672}, "sites": [["Pd", "1a", 0, 0, 0], ["Pd", "1b", 0, 0, 0.5], ["Pd", "2g", 0, 0, 0.2488], ["Pd", "4i", 0, 0.5, 0.1238], ["Pd", "4i", 0, 0.5, 0.3731], ["Zn", "1c", 0.5, 0.5, 0], ["Zn", "2h", 0.5, 0.5, 0.2467], ["As", "1d", 0.5, 0.5, 0.5]], "relaxed_in": "r²SCAN", "starting_structure": "a guess, made by putting other elements into a known structure and scaling its cell"}, "ground_state": {"method": "r²SCAN", "program": "our DFT code", "energy_above_hull_meV_per_atom": 80, "magnetic_order": "none"}, "run_times": {"this_property": ["Our DFT code, r²SCAN single point with Bader charges (16 atoms, 864 k-points): 35 s on 16 vCPUs (Intel Xeon)."]}}